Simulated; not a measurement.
{"material": "Cmcm ZrSi(001) on F-43m SiC(110)", "family": "metals on semiconductors and insulators", "design": {"substrate": "SiC", "film": "ZrSi", "fit": 1}, "method": "One abrupt interface between two stoichiometric slabs in vacuum, at 0 K, with the film strained to the substrate. Indices are on the axes of each space group's standard setting. Each crystal was relaxed beforehand in r²SCAN+rVV10 in VASP. The learned potential PET-MAD ranked its faces and endings, and with D3 chose the arrangement, and but for magnetic metals and some other magnets set the film's thinning and inner displacements and each slab's far face, which DFT holds as they are. r²SCAN+rVV10 in our DFT code (PAW, 480 eV, dipole correction) relaxed up to 6 Å on each side of the interface, and the same atoms of each slab alone, for up to three pairs of endings. The values are those of the pair with the highest work of separation less the cost of its two cuts, which is the potential's less what the bare slabs gain in DFT. Band edges are those of the unstrained bulk crystals in HSE06, plus any spin–orbit shift from r²SCAN in VASP, lined up by the atoms' potentials in each slab's middle, and followed to the interface along any field there.", "check_against_measurements": {"summary": "The barriers were compared with published measurements on 249 pairs, whatever face was measured and with a pair's two barriers related by its measured gap, and were 0.45 eV off for electrons and 0.53 for holes (root mean square), with the largest misses on wide gaps. Their differences between two substrates under one metal beat predicting none, though for electrons only narrowly without the gaps of over 5 eV, but those between two metals on one substrate didn't: they were 0.44 eV off against 0.38, though 70% of those measured at 0.2 eV or more had the right sign. The works were compared with those of 62 pairs, mostly from liquid drops on ceramics or glass and then raised by 28% (the median by which the solid metals' calculated surface energies exceed their liquids' measured surface tensions), and were 0.76 J/m² too high on average, most of all on nitrides, SiC and diamond, and their differences were worse than predicting none (1.04 against 0.54 J/m²). The dipole is unchecked. Where two metals' barriers were calculated to differ by 0.65 eV or more, the measured difference was typically a third of that, so a ranking of metals is the calculation's, and may not hold in real contacts. The 25 electron barriers that were calculated at 0.6 eV or less, with 1.5 eV or more for holes, were 0.5 eV too low on average. About a fifth of the library was added after this comparison: most of its magnets, ordered alloys and semimetals, every crystal of over 24 atoms, and those with Pr, Nd or a noble gas. Eleven electron barriers with those metals, seven of them Cr's, were then 0.77 eV off, or 0.43 without Cr on BN, which was 2.2 eV too low. Three more were stopped unfinished.", "properties": {"electron barrier": {"bar": "missed, with an error in a change of substrate of 0.63 eV, against a bar of 0.40 and 1.31 for predicting no change", "least_change_taken_as_resolved": "0.65 eV"}, "hole barrier": {"bar": "missed, with an error in a change of substrate of 0.80 eV, against a bar of 0.40 and 1.71 for predicting no change", "least_change_taken_as_resolved": "0.8 eV"}}, "failed": {"a barrier's change between two metals on one substrate": "an error of 0.44 eV, against a bar of 0.40 and 0.38 for predicting no change", "work of separation": "an error in a change of 1.04 J/m², against a bar of 0.45 and 0.54 for predicting no change"}}, "known_limit": "Against measurements of liquid metals on crystals with a gap, this method's works of separation did worse than predicting no change. They are those of ideal, clean faces, and can be many times the measured ones, above all on diamond, SiC and nitrides. Our DFT code often warns that a k-mesh, which is shifted off Γ, lacks the crystal's symmetry. For 107 bulk crystals with that warning, the HSE06 gaps were within 0.1 eV of VASP's. Its effect on the slabs is untested.", "warnings": ["Nothing tests how far the two crystals would react in time, or whether this interface could be grown. Other faces, endings or oxygen contents can give very different values."], "caution": "Some of these results are doubtful; see the notes after them.", "substrate": {"formula": "SiC", "space_group": "F-43m", "lattice_lengths_A": [4.35, 4.35, 4.35], "face": "(110)", "cells_in_the_ending": 1, "outer_planes_before_relaxing": "SiC, SiC at 1.5 Å", "on_the_relaxed_bare_face": "each element's outermost atom lies at a depth of 0.0 Å for C and 0.2 Å for Si", "hse06_gap_eV": 2.22, "r2scan_rvv10_gap_without_spin_orbit_coupling_eV": 1.68, "spin_orbit_coupling_included": false, "bare_ionisation_energy_eV": 6.71, "bare_electron_affinity_eV": 4.49}, "film": {"formula": "ZrSi", "space_group": "Cmcm", "lattice_lengths_A": [3.763, 9.933, 3.751], "face": "(001)", "cells_in_the_ending": 1, "outer_planes_before_relaxing": "ZrSi, ZrSi at 1.9 Å", "on_the_relaxed_bare_face": "each element's outermost atom lies at a depth of 0.0 Å for Si and 0.2 Å for Zr", "note": "The lattice lengths are the unstrained crystal's, and the bare levels the strained film's.", "bare_work_function_eV": 3.62}, "fit": "5 cells of ZrSi(001) on 7 of SiC(110), with [1-10] along [1-1-2], in 93.7 Å² and 238 atoms; the film is strained by +1.3% and −1.1% in the plane and −0.1% along its normal", "values": {"electron_barrier_eV": 0.6, "hole_barrier_eV": 1.62, "work_of_separation_J_per_m2": 2.77, "shortest_distance_across_A": 1.98, "interface_dipole_eV": -1.47}, "standard_errors": {}, "definitions": {"electron_barrier_eV": "The substrate's conduction edge less the Fermi level.", "hole_barrier_eV": "The Fermi level less the substrate's valence edge.", "work_of_separation_J_per_m2": "The energy to part the interface into two relaxed slabs, with the film still strained.", "shortest_distance_across_A": "The shortest distance between an atom of the substrate and one of the film.", "interface_dipole_eV": "How far joining raises the film's levels against the substrate's, from where a common vacuum level puts them."}, "search": ["the learned potential PET-MAD, with D3's dispersion, relaxed 32 placings, and has a work of separation of 3.02 J/m² for this one", "SiC ends, before relaxing and in one cell of its face, in SiC, SiC at 1.5 Å", "ZrSi ends, before relaxing and in one cell of its face, in ZrSi, ZrSi at 1.9 Å"], "other_endings": [], "bonding": "shortest distance across 1.98 Å (Si–C, the film's atom first); contacts within 1.17 times their covalent radii and 0.7 Å of both atoms' shortest: Si–C 2.1 per nm² at 1.98–2.00 Å, Zr–C 5.3 per nm² at 2.24–2.64 Å, Si–Si 5.3 per nm² at 2.39–2.58 Å, Zr–Si 7.5 per nm² at 2.64–2.88 Å", "structure": {"cell_A": [[3.076, 4.35, 0.0], [-15.381, 8.701, 0.0], [0.0, 0.0, 43.2]], "symbols": "Si C Si C Si C Si C Si C Si C Si C Si C Si C Si C Si C Si C Si C Si C Si C Si C Si C Si C Si C Si C Si C Si C Si C Si C Si C Si C Si C Si C Si C Si C Si C Si C Si C Si C Si C Si C Si C Si C Si C Si C Si C Si C Si C Si C Si C Si C Si C Si C Si C Si C Si C Si C Si C Si C Si C Si C Si C Si C Si C Si C Si C Si C Si C Si C Si C Si C Si C Si C Si C Si C Si C Si C Si C Si C Si C Si C Si C Si C Si C Si C Si C Si C Si C Si C Zr Si Zr Si Zr Si Zr Si Zr Si Zr Si Zr Si Zr Si Zr Si Zr Si Zr Si Zr Si Zr Si Zr Si Zr Si Zr Si Zr Si Zr Si Zr Si Zr Si Zr Si Zr Si Zr Si Zr Si Zr Si Zr Si Zr Si Zr Si Zr Si Zr Si Zr Si Zr Si Zr Si Zr Si Zr Si", "substrate_atoms": 168, "positions_from_the_learned_potential_A": [[-10.77, 10.65, 6.75], [-12.31, 9.83, 6.52], [-12.31, 8.7, 7.99], [-10.77, 11.99, 8.02], [-10.77, 10.87, 9.59], [-12.31, 9.79, 9.57], [-12.31, 8.7, 11.11], [-10.77, 11.97, 11.11], [-10.77, 10.88, 12.65], [-12.3, 9.79, 12.65], [-12.3, 8.7, 14.19], [-10.77, 11.96, 14.19], [-10.77, 10.88, 15.72], [-12.3, 9.79, 15.72], [-12.3, 8.7, 17.26], [-10.77, 11.96, 17.26], [-10.75, 10.89, 18.79], [-12.29, 9.81, 18.78], [-12.28, 8.74, 20.32], [-10.74, 12.01, 20.31], [-10.71, 10.95, 21.86], [-12.25, 9.89, 21.83], [-12.2, 8.77, 23.29], [-10.66, 12.05, 23.31], [-10.77, 6.3, 6.75], [-9.23, 9.83, 6.52], [-9.23, 8.7, 7.99], [-10.77, 7.64, 8.02], [-10.77, 6.52, 9.59], [-9.23, 9.79, 9.57], [-9.23, 8.7, 11.11], [-10.77, 7.62, 11.11], [-10.77, 6.53, 12.65], [-9.23, 9.79, 12.65], [-9.23, 8.7, 14.19], [-10.77, 7.61, 14.19], [-10.77, 6.53, 15.72], [-9.23, 9.79, 15.72], [-9.23, 8.7, 17.26], [-10.77, 7.61, 17.26], [-10.76, 6.53, 18.81], [-9.22, 9.8, 18.8], [-9.21, 8.71, 20.33], [-10.75, 7.64, 20.34], [-10.74, 6.58, 21.91], [-9.19, 9.85, 21.85], [-9.17, 8.7, 23.31], [-10.7, 7.68, 23.41], [-4.62, 6.3, 6.75], [-6.15, 5.48, 6.52], [-6.15, 4.35, 7.99], [-4.62, 7.64, 8.02], [-4.62, 6.52, 9.59], [-6.15, 5.43, 9.57], [-6.15, 4.35, 11.11], [-4.62, 7.62, 11.11], [-4.61, 6.53, 12.65], [-6.15, 5.44, 12.65], [-6.15, 4.35, 14.19], [-4.61, 7.61, 14.19], [-4.61, 6.53, 15.72], [-6.15, 5.44, 15.72], [-6.15, 4.35, 17.26], [-4.61, 7.61, 17.26], [-4.63, 6.51, 18.8], [-6.17, 5.42, 18.8], [-6.18, 4.3, 20.33], [-4.64, 7.57, 20.35], [-4.68, 6.46, 21.9], [-6.2, 5.36, 21.88], [-6.23, 4.18, 23.37], [-4.72, 7.52, 23.43], [-7.69, 6.3, 6.75], [-9.23, 5.48, 6.52], [-6.15, 8.7, 7.99], [-7.69, 7.64, 8.02], [-7.69, 6.52, 9.59], [-9.23, 5.43, 9.57], [-6.15, 8.7, 11.11], [-7.69, 7.62, 11.11], [-7.69, 6.53, 12.65], [-9.23, 5.44, 12.65], [-6.15, 8.7, 14.19], [-7.69, 7.61, 14.19], [-7.69, 6.53, 15.72], [-9.23, 5.44, 15.72], [-6.15, 8.7, 17.26], [-7.69, 7.61, 17.26], [-7.7, 6.52, 18.81], [-9.23, 5.43, 18.81], [-6.17, 8.67, 20.34], [-7.7, 7.59, 20.35], [-7.71, 6.48, 21.91], [-9.26, 5.42, 21.87], [-6.23, 8.61, 23.35], [-7.72, 7.53, 23.45], [-1.54, 6.3, 6.75], [-3.08, 5.48, 6.52], [-3.08, 4.35, 7.99], [-4.62, 3.29, 8.02], [-1.54, 6.52, 9.59], [-3.08, 5.43, 9.57], [-3.08, 4.35, 11.11], [-4.62, 3.27, 11.11], [-1.54, 6.53, 12.65], [-3.08, 5.44, 12.65], [-3.08, 4.35, 14.19], [-4.61, 3.26, 14.19], [-1.54, 6.53, 15.72], [-3.08, 5.44, 15.72], [-3.08, 4.35, 17.26], [-4.61, 3.26, 17.26], [-1.55, 6.51, 18.79], [-3.09, 5.42, 18.79], [-3.11, 4.31, 20.31], [-4.65, 3.22, 20.34], [-1.59, 6.44, 21.87], [-3.14, 5.37, 21.84], [-3.18, 4.19, 23.29], [-4.7, 3.08, 23.42], [-13.85, 10.65, 6.75], [-0.0, 1.13, 6.52], [-0.0, 0.0, 7.99], [1.54, 3.29, 8.02], [-13.84, 10.87, 9.59], [-0.0, 1.08, 9.57], [-0.0, 0.0, 11.11], [1.54, 3.27, 11.11], [1.54, 2.18, 12.65], [0.0, 1.09, 12.65], [0.0, 0.0, 14.19], [1.54, 3.26, 14.19], [-13.84, 10.88, 15.72], [0.0, 1.09, 15.72], [0.0, 0.0, 17.26], [1.54, 3.26, 17.26], [-13.83, 10.89, 18.8], [0.01, 1.11, 18.79], [0.03, 0.04, 20.33], [1.56, 3.3, 20.32], [1.58, 2.25, 21.89], [0.04, 1.17, 21.87], [-15.29, 8.7, 23.33], [1.59, 3.36, 23.37], [-1.54, 1.95, 6.75], [-0.0, 5.48, 6.52], [-0.0, 4.35, 7.99], [-1.54, 3.29, 8.02], [-1.54, 2.17, 9.59], [-0.0, 5.43, 9.57], [-0.0, 4.35, 11.11], [-1.54, 3.27, 11.11], [-1.54, 2.18, 12.65], [-0.0, 5.44, 12.65], [0.0, 4.35, 14.19], [-1.54, 3.26, 14.19], [-1.54, 2.18, 15.72], [0.0, 5.44, 15.72], [0.0, 4.35, 17.26], [-1.54, 3.26, 17.26], [-1.53, 2.18, 18.8], [0.0, 5.44, 18.79], [0.01, 4.36, 20.31], [-1.54, 3.27, 20.34], [-1.53, 2.2, 21.88], [0.01, 5.47, 21.83], [0.02, 4.39, 23.34], [-1.51, 3.29, 23.46], [-2.05, 5.14, 36.49], [-4.38, 3.58, 36.68], [-2.73, 2.37, 34.78], [-0.36, 4.06, 34.74], [-2.04, 5.14, 32.88], [-4.42, 3.43, 32.88], [-2.74, 2.36, 31.02], [-0.36, 4.07, 31.02], [-2.04, 5.16, 29.16], [-4.41, 3.47, 29.15], [-2.79, 2.36, 27.27], [-0.44, 4.0, 27.28], [-1.92, 5.17, 25.38], [-4.39, 3.58, 25.33], [1.64, 4.27, 36.49], [-0.69, 2.71, 36.68], [0.96, 1.5, 34.78], [-12.05, 11.89, 34.74], [1.65, 4.27, 32.88], [-0.73, 2.56, 32.88], [0.96, 1.49, 31.02], [-12.05, 11.9, 31.02], [1.61, 4.24, 29.16], [-0.76, 2.54, 29.15], [0.9, 1.43, 27.26], [-12.09, 11.81, 27.35], [1.56, 4.03, 25.52], [-0.96, 2.39, 25.14], [-13.12, 7.75, 36.49], [-12.38, 10.54, 36.68], [-10.73, 9.33, 34.78], [-11.43, 6.67, 34.74], [-13.12, 7.75, 32.88], [-12.42, 10.39, 32.88], [-10.73, 9.32, 31.02], [-11.43, 6.68, 31.02], [-13.13, 7.71, 29.17], [-12.46, 10.35, 29.18], [-10.73, 9.28, 27.37], [-11.39, 6.67, 27.29], [-13.25, 7.6, 25.49], [-12.42, 10.22, 25.4], [-9.43, 6.88, 36.49], [-8.69, 9.67, 36.68], [-7.04, 8.46, 34.78], [-7.74, 5.8, 34.74], [-9.43, 6.88, 32.88], [-8.73, 9.52, 32.88], [-7.04, 8.45, 31.02], [-7.74, 5.81, 31.02], [-9.4, 6.88, 29.17], [-8.7, 9.52, 29.16], [-6.99, 8.48, 27.3], [-7.71, 5.86, 27.28], [-9.39, 6.78, 25.27], [-8.74, 9.54, 25.49], [-5.74, 6.01, 36.49], [-5.0, 8.8, 36.68], [-3.35, 7.59, 34.78], [-4.05, 4.93, 34.74], [-5.74, 6.01, 32.88], [-5.04, 8.65, 32.88], [-3.35, 7.58, 31.02], [-4.05, 4.94, 31.02], [-5.71, 6.03, 29.16], [-5.01, 8.68, 29.15], [-3.3, 7.65, 27.3], [-4.01, 5.02, 27.26], [-5.74, 6.16, 25.32], [-4.83, 8.76, 25.32]], "relaxed_positions_A": [[-10.77, 10.65, 6.75], [-12.31, 9.83, 6.52], [-12.31, 8.7, 7.99], [-10.77, 11.99, 8.02], [-10.77, 10.87, 9.59], [-12.31, 9.79, 9.57], [-12.31, 8.7, 11.11], [-10.77, 11.97, 11.11], [-10.77, 10.88, 12.65], [-12.3, 9.79, 12.65], [-12.3, 8.7, 14.19], [-10.77, 11.96, 14.19], [-10.77, 10.88, 15.72], [-12.3, 9.79, 15.72], [-12.3, 8.7, 17.26], [-10.77, 11.96, 17.26], [-10.75, 10.89, 18.8], [-12.29, 9.81, 18.79], [-12.28, 8.74, 20.33], [-10.74, 12.01, 20.32], [-10.71, 10.95, 21.87], [-12.26, 9.89, 21.84], [-12.2, 8.78, 23.31], [-10.66, 12.08, 23.32], [-10.77, 6.3, 6.75], [-9.23, 9.83, 6.52], [-9.23, 8.7, 7.99], [-10.77, 7.64, 8.02], [-10.77, 6.52, 9.59], [-9.23, 9.79, 9.57], [-9.23, 8.7, 11.11], [-10.77, 7.62, 11.11], [-10.77, 6.53, 12.65], [-9.23, 9.79, 12.65], [-9.23, 8.7, 14.19], [-10.77, 7.61, 14.19], [-10.77, 6.53, 15.72], [-9.23, 9.79, 15.72], [-9.23, 8.7, 17.26], [-10.77, 7.61, 17.26], [-10.76, 6.53, 18.81], [-9.22, 9.8, 18.8], [-9.21, 8.71, 20.34], [-10.75, 7.64, 20.35], [-10.74, 6.58, 21.92], [-9.19, 9.85, 21.87], [-9.17, 8.69, 23.33], [-10.71, 7.69, 23.43], [-4.62, 6.3, 6.75], [-6.15, 5.48, 6.52], [-6.15, 4.35, 7.99], [-4.62, 7.64, 8.02], [-4.62, 6.52, 9.59], [-6.15, 5.43, 9.57], [-6.15, 4.35, 11.11], [-4.62, 7.62, 11.11], [-4.61, 6.53, 12.65], [-6.15, 5.44, 12.65], [-6.15, 4.35, 14.19], [-4.61, 7.61, 14.19], [-4.61, 6.53, 15.72], [-6.15, 5.44, 15.72], [-6.15, 4.35, 17.26], [-4.61, 7.61, 17.26], [-4.63, 6.51, 18.81], [-6.16, 5.42, 18.8], [-6.18, 4.31, 20.34], [-4.64, 7.57, 20.36], [-4.67, 6.46, 21.92], [-6.19, 5.37, 21.87], [-6.21, 4.25, 23.41], [-4.7, 7.52, 23.46], [-7.69, 6.3, 6.75], [-9.23, 5.48, 6.52], [-6.15, 8.7, 7.99], [-7.69, 7.64, 8.02], [-7.69, 6.52, 9.59], [-9.23, 5.43, 9.57], [-6.15, 8.7, 11.11], [-7.69, 7.62, 11.11], [-7.69, 6.53, 12.65], [-9.23, 5.44, 12.65], [-6.15, 8.7, 14.19], [-7.69, 7.61, 14.19], [-7.69, 6.53, 15.72], [-9.23, 5.44, 15.72], [-6.15, 8.7, 17.26], [-7.69, 7.61, 17.26], [-7.7, 6.52, 18.81], [-9.23, 5.43, 18.81], [-6.17, 8.68, 20.35], [-7.7, 7.59, 20.36], [-7.7, 6.48, 21.92], [-9.25, 5.43, 21.9], [-6.23, 8.6, 23.37], [-7.72, 7.53, 23.46], [-1.54, 6.3, 6.75], [-3.08, 5.48, 6.52], [-3.08, 4.35, 7.99], [-4.62, 3.29, 8.02], [-1.54, 6.52, 9.59], [-3.08, 5.43, 9.57], [-3.08, 4.35, 11.11], [-4.62, 3.27, 11.11], [-1.54, 6.53, 12.65], [-3.08, 5.44, 12.65], [-3.08, 4.35, 14.19], [-4.61, 3.26, 14.19], [-1.54, 6.53, 15.72], [-3.08, 5.44, 15.72], [-3.08, 4.35, 17.26], [-4.61, 3.26, 17.26], [-1.55, 6.51, 18.8], [-3.09, 5.42, 18.8], [-3.11, 4.31, 20.32], [-4.65, 3.22, 20.35], [-1.58, 6.44, 21.88], [-3.13, 5.37, 21.87], [-3.18, 4.18, 23.31], [-4.69, 3.09, 23.43], [-13.85, 10.65, 6.75], [-0.0, 1.13, 6.52], [-0.0, 0.0, 7.99], [1.54, 3.29, 8.02], [-13.84, 10.87, 9.59], [-0.0, 1.08, 9.57], [-0.0, 0.0, 11.11], [1.54, 3.27, 11.11], [1.54, 2.18, 12.65], [0.0, 1.09, 12.65], [0.0, 0.0, 14.19], [1.54, 3.26, 14.19], [-13.84, 10.88, 15.72], [0.0, 1.09, 15.72], [0.0, 0.0, 17.26], [1.54, 3.26, 17.26], [-13.83, 10.89, 18.8], [0.01, 1.11, 18.8], [0.02, 0.04, 20.33], [1.56, 3.3, 20.32], [1.57, 2.26, 21.89], [0.03, 1.17, 21.89], [-15.3, 8.68, 23.32], [1.58, 3.37, 23.36], [-1.54, 1.95, 6.75], [-0.0, 5.48, 6.52], [-0.0, 4.35, 7.99], [-1.54, 3.29, 8.02], [-1.54, 2.17, 9.59], [-0.0, 5.43, 9.57], [-0.0, 4.35, 11.11], [-1.54, 3.27, 11.11], [-1.54, 2.18, 12.65], [0.0, 5.44, 12.65], [0.0, 4.35, 14.19], [-1.54, 3.26, 14.19], [-1.54, 2.18, 15.72], [0.0, 5.44, 15.72], [0.0, 4.35, 17.26], [-1.54, 3.26, 17.26], [-1.54, 2.18, 18.8], [0.0, 5.44, 18.79], [0.01, 4.36, 20.32], [-1.54, 3.28, 20.35], [-1.53, 2.2, 21.89], [0.01, 5.47, 21.84], [0.03, 4.38, 23.35], [-1.51, 3.29, 23.49], [-2.05, 5.11, 36.56], [-4.38, 3.55, 36.75], [-2.74, 2.34, 34.84], [-0.36, 4.03, 34.81], [-2.05, 5.11, 32.94], [-4.43, 3.4, 32.95], [-2.74, 2.33, 31.09], [-0.36, 4.04, 31.09], [-2.04, 5.13, 29.2], [-4.41, 3.46, 29.2], [-2.79, 2.36, 27.34], [-0.4, 3.97, 27.3], [-1.86, 5.14, 25.39], [-4.4, 3.56, 25.36], [1.64, 4.24, 36.56], [-0.69, 2.68, 36.75], [0.95, 1.47, 34.84], [-12.05, 11.86, 34.81], [1.64, 4.24, 32.94], [-0.73, 2.53, 32.95], [0.95, 1.46, 31.09], [-12.05, 11.87, 31.09], [1.61, 4.21, 29.21], [-0.75, 2.52, 29.19], [0.91, 1.39, 27.29], [-12.09, 11.77, 27.36], [1.56, 4.02, 25.53], [-1.01, 2.4, 25.19], [-13.13, 7.72, 36.56], [-12.38, 10.51, 36.75], [-10.74, 9.3, 34.84], [-11.44, 6.64, 34.81], [-13.12, 7.72, 32.94], [-12.42, 10.36, 32.95], [-10.74, 9.29, 31.09], [-11.44, 6.65, 31.09], [-13.16, 7.68, 29.21], [-12.47, 10.33, 29.23], [-10.74, 9.25, 27.44], [-11.41, 6.64, 27.34], [-13.22, 7.56, 25.49], [-12.4, 10.21, 25.45], [-9.43, 6.85, 36.56], [-8.69, 9.64, 36.75], [-7.05, 8.43, 34.84], [-7.75, 5.77, 34.81], [-9.43, 6.85, 32.94], [-8.73, 9.49, 32.95], [-7.05, 8.42, 31.09], [-7.75, 5.78, 31.09], [-9.42, 6.85, 29.23], [-8.71, 9.49, 29.23], [-6.99, 8.45, 27.36], [-7.76, 5.83, 27.3], [-9.43, 6.78, 25.31], [-8.77, 9.5, 25.54], [-5.74, 5.98, 36.56], [-5.0, 8.77, 36.75], [-3.35, 7.56, 34.84], [-4.06, 4.9, 34.81], [-5.74, 5.98, 32.94], [-5.04, 8.62, 32.95], [-3.36, 7.55, 31.09], [-4.05, 4.91, 31.09], [-5.74, 6.0, 29.21], [-5.01, 8.65, 29.2], [-3.29, 7.66, 27.33], [-3.99, 5.01, 27.28], [-5.78, 6.11, 25.4], [-4.85, 8.74, 25.33]], "largest_force_eV_per_A": 0.034}, "notes_on_the_results": {"warnings": ["Alone, the slab of SiC has states deep in its gap, as a face that isn't fully reconstructed does. Its bare levels, the dipole and the work may therefore be far from a real surface's, and so may the line-up where the crystals hardly bond."]}, "run_times": ["structure search with the learned potential PET-MAD and D3 (238 atoms): 607 s on 16 vCPUs (AMD EPYC).", "r²SCAN+rVV10 potentials and edges of a bulk crystal in our DFT code (2 atoms): 6 s on 16 vCPUs (Intel Xeon).", "HSE06 band edges of a bulk crystal in our DFT code (2 atoms): 8 s on 16 vCPUs (Intel Xeon).", "r²SCAN+rVV10 relaxation of a slab in our DFT code, 3 runs (70 to 238 atoms): 65 to 517 s each on 16 vCPUs (AMD EPYC).", "r²SCAN+rVV10 single point of a slab in our DFT code, 3 runs (70 to 238 atoms): 39 to 262 s each on 16 vCPUs (AMD EPYC)."]}